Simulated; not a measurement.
{"series": "Al clusters on bare Si(100), with buckled dimers (p(2×2))", "what_changes": "the number of atoms", "about": "These values are gathered from the members' own records, and the series may have further members that aren't given here. A pair of members is compared in the methods that have both. The methods disagree on it if two put it in opposite orders, each by more than any stated margin, and it's otherwise too close to tell if one is within that margin. Signs are counted likewise. A percentage is null where the mean size is within the margin. Agreement between methods doesn't show that they're right.", "quantities": [{"quantity": "binding of the last atom, against a lone adatom, in eV", "methods_and_checks": ["Slab DFT in our DFT code, on the lowest flat and heaped clusters that a search with learned potentials and DFT found. Each semilocal method relaxed those, and any hybrid's or VASP's values are single points. A positive binding is a gain. One that breaks or much stretches a bond of the slab counts as reacted, and is used only where no other was found, or where most clusters react. A cluster is heaped if an atom sits on top of others, or stands over 1.2 Å above one and clearly further from the slab, so an upright one counts. Any other is called flat, and can be tilted, puckered or even three-dimensional. Either may be a saddle. This method missed our own marks against measurements. In r²SCAN+rVV10, dimers' binding on metals had a median error of 47% (0.09 eV; always guessing the measured median gives 34%), too strong in 6 of 14, with the right sign in 10 of 11 changes over 0.1 eV. Lone atoms' binding, nearly all on metals, had a median error of 26% (0.53 eV; always guessing the measured median gives 15%), too strong in 21 of 26, with the right sign in 48 of 62 changes over 0.1 eV. Whether the flat cluster of six is the lower gave the observed wetting in 50 of 59 pairs, and wrongly said 'wets' in 9 and 'does not wet' in 0, while guessing that metals alone are wetted gets 50. No nitride, silica or passivated face was among these. The search can miss a form's lowest cluster, and the slab, its mesh or a sheet's cell can be too small. A search of twice the effort from another seed, on 25 random pairs whose surface mostly stays intact, ended over 0.1 eV lower for 8 of 129 structures and as much higher for 1 (by at most 1.2 eV, or 11% of that one's binding against free atoms). It found 6 forms that the first hadn't, and missed 3. With a denser mesh (and a metal one layer thicker) or a wider sheet, the binding per atom of 12 clusters of four against free atoms moved by at most 0.09 eV (2%). Heaped less flat moved by at most 0.11 eV (10% of its mean size), but for one case whose new search missed the lowest heap, by 2.0 eV."], "members": [{"member": "2 atoms", "note": "In rev-vdW-DF2 its lone adatom is another, from a wider search. Its own record lists doubts.", "r²SCAN+rVV10": 1.3, "PBEsol": 0.8, "rev-vdW-DF2": 0.92, "HSE06+D3(BJ)": 1.34}, {"member": "3 atoms", "note": "In rev-vdW-DF2 its lone adatom is another, from a wider search. In PBEsol and rev-vdW-DF2 a structure is from another search. Its own record lists doubts.", "r²SCAN+rVV10": 0.58, "PBEsol": 0.62, "rev-vdW-DF2": 0.56}, {"member": "4 atoms", "note": "In rev-vdW-DF2 its lone adatom is another, from a wider search. In PBEsol and rev-vdW-DF2 a structure is from another search. Its own record lists doubts.", "r²SCAN+rVV10": 0.25, "PBEsol": 0.48, "rev-vdW-DF2": 0.39}, {"member": "5 atoms", "note": "Its flat form's atoms differ in height by 1.0 Å, so that form isn't a level layer. In rev-vdW-DF2 its lone adatom is another, from a wider search. Its own record lists doubts.", "r²SCAN+rVV10": 0.91, "PBEsol": 0.5, "rev-vdW-DF2": 0.72}, {"member": "6 atoms", "note": "Its flat form's atoms differ in height by 1.3 Å, so that form isn't a level layer. In rev-vdW-DF2 its lone adatom is another, from a wider search. Its own record lists doubts.", "r²SCAN+rVV10": -0.25, "PBEsol": -0.07, "rev-vdW-DF2": -0.02}], "agreement": {"margin": 0.05, "all methods": {"on_each_member's_sign": {"agree": 4, "disagree": 0, "too_close_to_tell": 1}, "on_each_pair's_order": {"agree": 8, "disagree": 1, "too_close_to_tell": 1}}, "PBEsol against r²SCAN+rVV10": {"on_each_member's_sign": {"agree": 5, "disagree": 0}, "on_each_pair's_order": {"agree": 8, "disagree": 1, "too_close_to_tell": 1}, "mean_difference": -0.092, "mean_absolute_difference_as_percent_of_the_mean_size": 41.3, "mean_absolute_difference_in_changes_between_members_as_percent_of_their_mean_size": 54.5}, "rev-vdW-DF2 against r²SCAN+rVV10": {"on_each_member's_sign": {"agree": 4, "disagree": 0, "too_close_to_tell": 1}, "on_each_pair's_order": {"agree": 10, "disagree": 0}, "mean_difference": -0.044, "mean_absolute_difference_as_percent_of_the_mean_size": 29.2, "mean_absolute_difference_in_changes_between_members_as_percent_of_their_mean_size": 41.2}}}, {"quantity": "energy per atom over the bulk metal, in eV", "methods_and_checks": ["Slab DFT in our DFT code, on the lowest flat and heaped clusters that a search with learned potentials and DFT found. Each semilocal method relaxed those, and any hybrid's or VASP's values are single points. A positive binding is a gain. One that breaks or much stretches a bond of the slab counts as reacted, and is used only where no other was found, or where most clusters react. A cluster is heaped if an atom sits on top of others, or stands over 1.2 Å above one and clearly further from the slab, so an upright one counts. Any other is called flat, and can be tilted, puckered or even three-dimensional. Either may be a saddle. This method missed our own marks against measurements. In r²SCAN+rVV10, dimers' binding on metals had a median error of 47% (0.09 eV; always guessing the measured median gives 34%), too strong in 6 of 14, with the right sign in 10 of 11 changes over 0.1 eV. Lone atoms' binding, nearly all on metals, had a median error of 26% (0.53 eV; always guessing the measured median gives 15%), too strong in 21 of 26, with the right sign in 48 of 62 changes over 0.1 eV. Whether the flat cluster of six is the lower gave the observed wetting in 50 of 59 pairs, and wrongly said 'wets' in 9 and 'does not wet' in 0, while guessing that metals alone are wetted gets 50. No nitride, silica or passivated face was among these. The search can miss a form's lowest cluster, and the slab, its mesh or a sheet's cell can be too small. A search of twice the effort from another seed, on 25 random pairs whose surface mostly stays intact, ended over 0.1 eV lower for 8 of 129 structures and as much higher for 1 (by at most 1.2 eV, or 11% of that one's binding against free atoms). It found 6 forms that the first hadn't, and missed 3. With a denser mesh (and a metal one layer thicker) or a wider sheet, the binding per atom of 12 clusters of four against free atoms moved by at most 0.09 eV (2%). Heaped less flat moved by at most 0.11 eV (10% of its mean size), but for one case whose new search missed the lowest heap, by 2.0 eV."], "members": [{"member": "2 atoms", "note": "In rev-vdW-DF2 its lone adatom is another, from a wider search. Its own record lists doubts.", "r²SCAN+rVV10": -0.19, "PBEsol": 0.04, "rev-vdW-DF2": -0.11}, {"member": "3 atoms", "note": "In rev-vdW-DF2 its lone adatom is another, from a wider search. In PBEsol and rev-vdW-DF2 a structure is from another search. Its own record lists doubts.", "r²SCAN+rVV10": -0.17, "PBEsol": -0.03, "rev-vdW-DF2": -0.14}, {"member": "4 atoms", "note": "In rev-vdW-DF2 its lone adatom is another, from a wider search. In PBEsol and rev-vdW-DF2 a structure is from another search. Its own record lists doubts.", "r²SCAN+rVV10": -0.07, "PBEsol": -0.03, "rev-vdW-DF2": -0.12}, {"member": "5 atoms", "note": "Its flat form's atoms differ in height by 1.0 Å, so that form isn't a level layer. In rev-vdW-DF2 its lone adatom is another, from a wider search. Its own record lists doubts.", "r²SCAN+rVV10": -0.15, "PBEsol": -0.03, "rev-vdW-DF2": -0.17}, {"member": "6 atoms", "note": "Its flat form's atoms differ in height by 1.3 Å, so that form isn't a level layer. In rev-vdW-DF2 its lone adatom is another, from a wider search. Its own record lists doubts.", "r²SCAN+rVV10": 0.0, "PBEsol": 0.06, "rev-vdW-DF2": -0.08}], "agreement": {"margin": 0.04, "all methods": {"on_each_member's_sign": {"agree": 0, "disagree": 1, "too_close_to_tell": 4}, "on_each_pair's_order": {"agree": 2, "disagree": 1, "too_close_to_tell": 7}}, "PBEsol against r²SCAN+rVV10": {"on_each_member's_sign": {"agree": 0, "disagree": 0, "too_close_to_tell": 5}, "on_each_pair's_order": {"agree": 3, "disagree": 1, "too_close_to_tell": 6}, "mean_difference": 0.118, "mean_absolute_difference_as_percent_of_the_mean_size": 101.7, "mean_absolute_difference_in_changes_between_members_as_percent_of_their_mean_size": 95.8}, "rev-vdW-DF2 against r²SCAN+rVV10": {"on_each_member's_sign": {"agree": 4, "disagree": 0, "too_close_to_tell": 1}, "on_each_pair's_order": {"agree": 3, "disagree": 0, "too_close_to_tell": 7}, "mean_difference": -0.008, "mean_absolute_difference_as_percent_of_the_mean_size": 44.8, "mean_absolute_difference_in_changes_between_members_as_percent_of_their_mean_size": 83.3}}}, {"quantity": "heaped less flat, for the whole cluster (positive if flat is lower), in eV", "methods_and_checks": ["Slab DFT in our DFT code, on the lowest flat and heaped clusters that a search with learned potentials and DFT found. Each semilocal method relaxed those, and any hybrid's or VASP's values are single points. A positive binding is a gain. One that breaks or much stretches a bond of the slab counts as reacted, and is used only where no other was found, or where most clusters react. A cluster is heaped if an atom sits on top of others, or stands over 1.2 Å above one and clearly further from the slab, so an upright one counts. Any other is called flat, and can be tilted, puckered or even three-dimensional. Either may be a saddle. This method missed our own marks against measurements. In r²SCAN+rVV10, dimers' binding on metals had a median error of 47% (0.09 eV; always guessing the measured median gives 34%), too strong in 6 of 14, with the right sign in 10 of 11 changes over 0.1 eV. Lone atoms' binding, nearly all on metals, had a median error of 26% (0.53 eV; always guessing the measured median gives 15%), too strong in 21 of 26, with the right sign in 48 of 62 changes over 0.1 eV. Whether the flat cluster of six is the lower gave the observed wetting in 50 of 59 pairs, and wrongly said 'wets' in 9 and 'does not wet' in 0, while guessing that metals alone are wetted gets 50. No nitride, silica or passivated face was among these. The search can miss a form's lowest cluster, and the slab, its mesh or a sheet's cell can be too small. A search of twice the effort from another seed, on 25 random pairs whose surface mostly stays intact, ended over 0.1 eV lower for 8 of 129 structures and as much higher for 1 (by at most 1.2 eV, or 11% of that one's binding against free atoms). It found 6 forms that the first hadn't, and missed 3. With a denser mesh (and a metal one layer thicker) or a wider sheet, the binding per atom of 12 clusters of four against free atoms moved by at most 0.09 eV (2%). Heaped less flat moved by at most 0.11 eV (10% of its mean size), but for one case whose new search missed the lowest heap, by 2.0 eV."], "members": [{"member": "3 atoms", "note": "In rev-vdW-DF2 its lone adatom is another, from a wider search. In PBEsol and rev-vdW-DF2 a structure is from another search. Its own record lists doubts.", "r²SCAN+rVV10": 1.86, "PBEsol": 2.12, "rev-vdW-DF2": 1.92}, {"member": "4 atoms", "note": "In rev-vdW-DF2 its lone adatom is another, from a wider search. In PBEsol and rev-vdW-DF2 a structure is from another search. Its own record lists doubts.", "r²SCAN+rVV10": 1.38, "PBEsol": 1.44, "rev-vdW-DF2": 1.18, "HSE06+D3(BJ)": 1.08}, {"member": "5 atoms", "note": "Its flat form's atoms differ in height by 1.0 Å, so that form isn't a level layer. In rev-vdW-DF2 its lone adatom is another, from a wider search. Its own record lists doubts.", "r²SCAN+rVV10": 1.73, "PBEsol": 1.72, "rev-vdW-DF2": 1.78}, {"member": "6 atoms", "note": "Its flat form's atoms differ in height by 1.3 Å, so that form isn't a level layer. In rev-vdW-DF2 its lone adatom is another, from a wider search. Its own record lists doubts.", "r²SCAN+rVV10": 0.98, "PBEsol": 0.89, "rev-vdW-DF2": 0.97, "HSE06+D3(BJ)": 0.93}], "agreement": {"margin": 0.05, "all methods": {"on_each_member's_sign": {"agree": 4, "disagree": 0}, "on_each_pair's_order": {"agree": 6, "disagree": 0}}, "PBEsol against r²SCAN+rVV10": {"on_each_member's_sign": {"agree": 4, "disagree": 0}, "on_each_pair's_order": {"agree": 6, "disagree": 0}, "mean_difference": 0.055, "mean_absolute_difference_as_percent_of_the_mean_size": 7.1, "mean_absolute_difference_in_changes_between_members_as_percent_of_their_mean_size": 37.5}, "rev-vdW-DF2 against r²SCAN+rVV10": {"on_each_member's_sign": {"agree": 4, "disagree": 0}, "on_each_pair's_order": {"agree": 6, "disagree": 0}, "mean_difference": -0.025, "mean_absolute_difference_as_percent_of_the_mean_size": 5.4, "mean_absolute_difference_in_changes_between_members_as_percent_of_their_mean_size": 28.1}, "HSE06+D3(BJ) against r²SCAN+rVV10": {"on_each_member's_sign": {"agree": 2, "disagree": 0}, "on_each_pair's_order": {"agree": 1, "disagree": 0}, "mean_difference": -0.175, "mean_absolute_difference_as_percent_of_the_mean_size": 14.8, "mean_absolute_difference_in_changes_between_members_as_percent_of_their_mean_size": 62.5}}}]}